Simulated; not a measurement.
{"reaction": "Ta((CH3)3CN)(N(CH3)2)3 + SiH2Cl2 → Ta((CH3)3CN)(N(CH3)2)2(SiHCl2) + HN(CH3)2", "what": "Silylation in the gas: the SiHCl2 of SiH2Cl2 takes the place of N(CH3)2 on Ta, and that leaves with its H.", "abbreviations": {"(CH3)3CN": "tert-butylimido, bound by N"}, "about": "One reaction of two uncharged molecules in the gas. The first is a precursor for atomic layer or chemical vapour deposition, a fragment of one or the product of its earlier exchanges, and the other a co-reactant, etchant, by-product or radical that it may meet. Such reactions run where doses overlap, and are only analogues of those on a surface. The reaction was listed by rule, so the same pair may react faster in another way, and its molecules may never have been made. Each is taken as a monomer, though some, such as BH3 and many of Al's, dimerise. Formulas show which atoms are joined, and no multiple bonds.", "method": {"program": "PySCF 2.15.1, in Gaussian basis sets with density fitting. Elements beyond Kr have scalar-relativistic core potentials, and lighter ones no relativity.", "search": "The learned potential OrbMol-v2 searched each molecule's shapes, conformers and spins. It sought the path from random guesses with the bonds half made, and by drawing the free molecules together, and followed each saddle down on both sides. Isomers of one complex are taken to interconvert freely.", "structures": "The lowest few forms of each molecule and the lowest path's saddles were relaxed in ωB97X-D3(BJ), in def2-TZVP with def2-SVP on C and H. So were that path's intermediates, and the reactants' complex and the deepest one where the potential binds them by over 34 kJ/mol, in one whole spin. That functional also gave the harmonic vibrations (by finite differences), the dipoles, the Mayer bond orders and the Hirshfeld charges, whose free atoms are spherical, spin-restricted Hartree–Fock ones.", "energies": "Single points on those structures in def2-TZVPD, with no counterpoise correction. ωB97M-V is the main method, and each molecule has the spin that is lowest in it. Open shells are unrestricted, and so is a singlet saddle, pair's complex or molecule with a partly filled d shell, where ωB97X-D3(BJ) finds that lower. Those states were tested for stability only in that functional, from which the others start. The d⁰ molecules of Cr, Ru and Os were tested too, unless a doubt says otherwise, but are taken as open shells only where all four functionals prefer that by 8 kJ/mol or more, since exact exchange favours it. Other singlet molecules are restricted and untested. r²SCAN has no exact exchange, and usually puts barriers too low. Spin–orbit coupling is left out, but for the levels of free O, OH and halogen atoms, which are from separate first-order PBE0 runs in our DFT code.", "thermal_terms": "Ideal gases at 1 bar, of rigid rotors with unscaled harmonic vibrations, each in one conformer. The entropy of modes under about 100 cm⁻¹ is damped by Grimme's formula. All the methods share these terms.", "rates": "Transition-state theory from the free reactants over each saddle, with Eckart's tunnelling. That is in series with their meeting, as hard spheres 5 Å across, and with the products' parting, by detailed balance with such a meeting (or for a single product, with its falling apart at kT/h). They're forward rates, in the limit of high pressure, with any complex in a steady state. An error of 10 kJ/mol changes one eightfold at 300 °C. The shared entropies' error can be tenfold too, and isn't in the spread."}, "known_errors": ["Against measurements on small molecules, ωB97M-V missed three of our five marks. Its reaction enthalpies are off by 7 kJ/mol on average (8%) in 27 cases with no transition metal, which passed, and by 20 (24%) in 14 with one, which missed. Its 16 rates of abstraction are off threefold on average, which passed. Its 12 other rates are off twentyfold, and their changes between like cases by 106%, which missed. The worst are its only two of transition metals: Ti(NMe2)4 with NH3 is ten million times too slow, for no known reason, and Fe(CO)4 with H2, which changes spin, 20,000 times too fast. Its 20 activation energies are off by 7 kJ/mol (42%), which missed. In that order CCSD(T), which lacks that Ti case, is off by 6%, 16%, elevenfold, eightfold and 21%. Four more cases have no calculated rate. Nearly all the rates are of silanes and germanes, and none is of Mo, W, Ru, Rh or Ir, nor of an exchange between centres, a silylation, an addition to an oxo or a transfer of O.", "In 47 random cases with a rate, most of them small, a separate search from other random starts gave one over ten times higher in 1 (2%), by 300,000 times, and over ten times lower in 2.", "DFT refines only the potential's lowest saddle for a stage, unless that fails. "], "molecules": {"Ta((CH3)3CN)(N(CH3)2)3": {"spin": "singlet", "reacting_bonds": ["Ta–N 2.00 Å, order 1.06"], "charges_e": ["Ta +0.67"], "dipole_D": 1.52, "symmetry_number": 3}, "SiH2Cl2": {"spin": "singlet", "reacting_bonds": ["H–Si 1.47 Å, order 0.94"], "dipole_D": 1.23, "symmetry_number": 2}, "Ta((CH3)3CN)(N(CH3)2)2(SiHCl2)": {"spin": "singlet", "reacting_bonds": ["Ta–Si 2.59 Å, order 0.85"], "charges_e": ["Ta +0.55"], "dipole_D": 4.56, "symmetry_number": 1}, "HN(CH3)2": {"spin": "singlet", "reacting_bonds": ["H–N 1.01 Å, order 0.98"], "dipole_D": 1.07, "symmetry_number": 1}}, "reaction_enthalpy_at_298_K_kJ_mol": {"ωB97M-V": 57.5, "PW6B95-D3(BJ)": 50.6, "PBE0-D3(BJ)": 43.9, "r²SCAN-D4": 57.0, "range": "13.6 kJ/mol, 26% of their mean size", "signs": "agree"}, "of_which_zero_point_kJ_mol": 8.4, "reaction_entropy_at_298_K_J_mol_K": 22.1, "ωB97M-V_reaction_free_energy_at_1_bar_kJ_mol": {"100 °C": 49.9, "200 °C": 48.7, "300 °C": 47.7, "400 °C": 46.8}, "paths": [{"whole_spin": "singlet", "tries": 296, "path": "The lowest found. A lower one may exist.", "stages": [{"saddle_between": "the reactants' complex and the products' complex, by descents on the potential, whose saddle is like this one", "imaginary_mode_cm-1": "685i", "enthalpy_over_the_free_reactants_at_298_K_kJ_mol": {"ωB97M-V": 88.2, "PW6B95-D3(BJ)": 80.8, "PBE0-D3(BJ)": 69.8, "r²SCAN-D4": 77.4, "range": "18.4 kJ/mol, 23% of their mean size", "signs": "agree"}, "of_which_zero_point_kJ_mol": -0.3, "entropy_at_298_K_J_mol_K": -173.6, "parting": ["Ta–N 2.13 Å, order 0.66", "H–Si 1.91 Å, order 0.70"], "forming": ["Ta–Si 3.99 Å, order 0.03", "H–N 1.25 Å, order 0.39"], "charge_on_the_first_reactants_atoms_e": 0.38, "structure_Å": "Ta 0.00 0.00 0.00; C -0.98 3.16 -2.19; H -0.07 3.56 -1.71; H -1.21 3.78 -3.07; H -1.82 3.24 -1.49; C -0.75 1.70 -2.61; C 0.44 1.61 -3.57; H 0.62 0.56 -3.86; H 1.35 2.01 -3.09; H 0.24 2.19 -4.49; C -2.02 1.14 -3.27; H -2.88 1.21 -2.58; H -2.26 1.70 -4.19; H -1.87 0.08 -3.54; N -0.45 0.92 -1.43; C 2.84 -0.46 -1.26; H 2.40 0.13 -2.08; H 3.14 -1.45 -1.65; H 3.74 0.07 -0.91; N 1.87 -0.60 -0.18; C 2.40 -1.35 0.95; H 2.59 -2.41 0.69; H 3.34 -0.90 1.31; H 1.70 -1.34 1.80; C -1.09 -2.56 1.12; H -1.89 -2.66 1.88; H -0.14 -2.43 1.66; H -1.02 -3.52 0.57; N -1.35 -1.44 0.22; C -2.58 -1.64 -0.53; H -2.54 -2.57 -1.12; H -2.74 -0.79 -1.21; H -3.45 -1.71 0.15; C -0.70 2.64 1.55; H -1.80 2.56 1.46; H -0.46 3.25 2.44; H -0.30 3.13 0.66; N -0.09 1.31 1.68; C -0.45 0.66 2.95; H -1.54 0.53 3.04; H -0.08 1.25 3.80; H 0.02 -0.34 3.02; Cl 2.64 3.02 -0.42; Si 2.89 2.27 1.57; H 4.16 1.49 1.40; H 1.12 1.59 1.80; Cl 3.58 3.94 2.65"}], "lowest_complexes_found": [{"what": "the products' complex", "enthalpy_over_the_free_reactants_at_298_K_kJ_mol": {"ωB97M-V": -28.0, "PW6B95-D3(BJ)": -31.6, "PBE0-D3(BJ)": -38.5, "r²SCAN-D4": -22.7, "range": "15.8 kJ/mol, 52% of their mean size", "signs": "agree"}, "entropy_at_298_K_J_mol_K": -177.9, "parting": ["Ta–N 2.36 Å, order 0.39", "H–Si 2.85 Å, order 0.00"], "forming": ["Ta–Si 2.62 Å, order 0.88", "H–N 1.02 Å, order 0.93"], "charge_on_the_first_reactants_atoms_e": 0.16}]}], "rates": {"°C": [100, 200, 300, 400], "log10_rate_constant_cm3_per_molecule_and_s": {"ωB97M-V": [-27.8, -25.2, -23.5, -22.2], "PW6B95-D3(BJ)": [-26.8, -24.4, -22.8, -21.6], "PBE0-D3(BJ)": [-25.3, -23.2, -21.8, -20.8], "r²SCAN-D4": [-26.3, -24.0, -22.5, -21.4], "range": [2.5, 2.0, 1.7, 1.4]}, "ωB97M-V_log10_chance_per_collision": [-18.2, -15.6, -13.9, -12.7], "ωB97M-V_limited_at_300_°C_by": "a saddle", "ωB97M-V_tunnelling_factor_at_the_highest_saddle": [1.4, 1.2, 1.1, 1.1]}, "run_times": ["search over shapes, conformers and spins, with the learned potential OrbMol-v2, 2 runs (37 to 42 atoms): 113 to 234 s each on 16 vCPUs (AMD EPYC, Intel Xeon).", "ωB97X-D3(BJ) relaxations and vibrations, and single points in four functionals, in PySCF, 2 runs (37 to 42 atoms): 5,003 to 6,239 s each on 32 vCPUs (AMD EPYC).", "search over shapes, conformers and spins, with the learned potential OrbMol-v2, 2 runs (5 to 10 atoms): 13 to 25 s each on 4 vCPUs (AMD EPYC, Intel Xeon).", "ωB97X-D3(BJ) relaxations and vibrations, and single points in four functionals, in PySCF, 2 runs (5 to 10 atoms): 66 to 95 s each on 4 vCPUs (AMD EPYC).", "search for a reaction's path, with the learned potential OrbMol-v2 (47 atoms): 4,863 s on 16 vCPUs (Intel Xeon).", "ωB97X-D3(BJ) saddle search and vibrations, and single points in four functionals, in PySCF (47 atoms): 22,059 s on 32 vCPUs (AMD EPYC).", "ωB97X-D3(BJ) relaxation of a complex, its vibrations, and single points in four functionals, in PySCF (47 atoms): 23,127 s on 32 vCPUs (AMD EPYC).", "ωB97X-D3(BJ) relaxation of a complex, in PySCF (47 atoms): 9,467 s on 32 vCPUs (AMD EPYC).", "search for a reaction's path, with the learned potential OrbMol-v2 (47 atoms): 2,440 s on 32 vCPUs (Intel Xeon)."]}